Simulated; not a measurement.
{"material": "Pnnm NiSb₂(010) on I4₁/amd TiO₂(101)", "family": "metals on semiconductors and insulators", "design": {"substrate": "TiO2 I4_1/amd", "film": "NiSb2", "fit": 1}, "method": "One abrupt interface between two stoichiometric slabs in vacuum, at 0 K, with the film strained to the substrate. Indices are on the axes of each space group's standard setting. Each crystal was relaxed beforehand in r²SCAN+rVV10 in VASP. The learned potential PET-MAD ranked its faces and endings, and with D3 chose the arrangement, and but for magnetic metals and some other magnets set the film's thinning and inner displacements and each slab's far face, which DFT holds as they are. r²SCAN+rVV10 in our DFT code (PAW, 480 eV, dipole correction) relaxed up to 6 Å on each side of the interface, and the same atoms of each slab alone, for up to three pairs of endings. The values are those of the pair with the highest work of separation less the cost of its two cuts, which is the potential's less what the bare slabs gain in DFT. Band edges are those of the unstrained bulk crystals in HSE06, plus any spin–orbit shift from r²SCAN in VASP, lined up by the atoms' potentials in each slab's middle, and followed to the interface along any field there.", "check_against_measurements": {"summary": "The barriers were compared with published measurements on 249 pairs, whatever face was measured and with a pair's two barriers related by its measured gap, and were 0.45 eV off for electrons and 0.53 for holes (root mean square), with the largest misses on wide gaps. Their differences between two substrates under one metal beat predicting none, though for electrons only narrowly without the gaps of over 5 eV, but those between two metals on one substrate didn't: they were 0.44 eV off against 0.38, though 70% of those measured at 0.2 eV or more had the right sign. The works were compared with those of 62 pairs, mostly from liquid drops on ceramics or glass and then raised by 28% (the median by which the solid metals' calculated surface energies exceed their liquids' measured surface tensions), and were 0.76 J/m² too high on average, most of all on nitrides, SiC and diamond, and their differences were worse than predicting none (1.04 against 0.54 J/m²). The dipole is unchecked. Where two metals' barriers were calculated to differ by 0.65 eV or more, the measured difference was typically a third of that, so a ranking of metals is the calculation's, and may not hold in real contacts. The 25 electron barriers that were calculated at 0.6 eV or less, with 1.5 eV or more for holes, were 0.5 eV too low on average. About a fifth of the library was added after this comparison: most of its magnets, ordered alloys and semimetals, every crystal of over 24 atoms, and those with Pr, Nd or a noble gas. Eleven electron barriers with those metals, seven of them Cr's, were then 0.77 eV off, or 0.43 without Cr on BN, which was 2.2 eV too low. Three more were stopped unfinished.", "properties": {"electron barrier": {"bar": "missed, with an error in a change of substrate of 0.63 eV, against a bar of 0.40 and 1.31 for predicting no change", "least_change_taken_as_resolved": "0.65 eV"}, "hole barrier": {"bar": "missed, with an error in a change of substrate of 0.80 eV, against a bar of 0.40 and 1.71 for predicting no change", "least_change_taken_as_resolved": "0.8 eV"}}, "failed": {"a barrier's change between two metals on one substrate": "an error of 0.44 eV, against a bar of 0.40 and 0.38 for predicting no change", "work of separation": "an error in a change of 1.04 J/m², against a bar of 0.45 and 0.54 for predicting no change"}}, "known_limit": "Against measurements of liquid metals on crystals with a gap, this method's works of separation did worse than predicting no change. They are those of ideal, clean faces, and can be many times the measured ones, above all on diamond, SiC and nitrides. Our DFT code often warns that a k-mesh, which is shifted off Γ, lacks the crystal's symmetry. For 107 bulk crystals with that warning, the HSE06 gaps were within 0.1 eV of VASP's. Its effect on the slabs is untested.", "warnings": ["Nothing tests how far the two crystals would react in time, or whether this interface could be grown. Other faces, endings or oxygen contents can give very different values."], "caution": "Some of these results are doubtful; see the notes after them.", "substrate": {"formula": "TiO2", "space_group": "I4_1/amd", "lattice_lengths_A": [3.785, 3.785, 9.516], "face": "(101)", "cells_in_the_ending": 1, "outer_planes_before_relaxing": "O, TiO at 0.8 Å, TiO at 1.5 Å, O at 2.3 Å", "on_the_relaxed_bare_face": "each element's outermost atom lies at a depth of 0.0 Å for O and 0.8 Å for Ti", "hse06_gap_eV": 3.59, "r2scan_rvv10_gap_without_spin_orbit_coupling_eV": 2.48, "spin_orbit_coupling_included": false, "bare_ionisation_energy_eV": 8.53, "bare_electron_affinity_eV": 4.94}, "film": {"formula": "NiSb2", "space_group": "Pnnm", "lattice_lengths_A": [5.172, 6.294, 3.848], "face": "(010)", "cells_in_the_ending": 1, "outer_planes_before_relaxing": "Sb, Ni at 0.9 Å, Sb at 1.8 Å", "on_the_relaxed_bare_face": "each element's outermost atom lies at a depth of 0.0 Å for Sb and 1.1 Å for Ni", "note": "The lattice lengths are the unstrained crystal's, and the bare levels the strained film's.", "bare_work_function_eV": 4.79}, "fit": "2 cells of NiSb₂(010) on 2 of TiO₂(101), with [001] along [010], in 38.8 Å² and 96 atoms; the film is strained by −1.0% and −1.6% in the plane and +1.1% along its normal", "values": {"electron_barrier_eV": 0.53, "hole_barrier_eV": 3.06, "work_of_separation_J_per_m2": 0.42, "shortest_distance_across_A": 3.12, "interface_dipole_eV": -0.69}, "standard_errors": {"electron_barrier_eV": 0.2, "hole_barrier_eV": 0.2, "interface_dipole_eV": 0.2}, "definitions": {"electron_barrier_eV": "The substrate's conduction edge less the Fermi level.", "hole_barrier_eV": "The Fermi level less the substrate's valence edge.", "work_of_separation_J_per_m2": "The energy to part the interface into two relaxed slabs, with the film still strained.", "shortest_distance_across_A": "The shortest distance between an atom of the substrate and one of the film.", "interface_dipole_eV": "How far joining raises the film's levels against the substrate's, from where a common vacuum level puts them.", "standard_errors": "Rough allowances for tied endings, a field in a slab, charge in r²SCAN's bands or a semimetal's gap on the k-mesh. They aren't statistical, and leave out the method's own error."}, "search": ["the learned potential PET-MAD, with D3's dispersion, relaxed 32 placings, and has a work of separation of 0.48 J/m² for this one", "TiO₂ ends, before relaxing and in one cell of its face, in O, TiO at 0.8 Å, TiO at 1.5 Å, O at 2.3 Å", "NiSb₂ ends, before relaxing and in one cell of its face, in Sb, Ni at 0.9 Å, Sb at 1.8 Å"], "other_endings": [], "bonding": "shortest distance across 3.12 Å (Sb–O, the film's atom first); contacts within 1.17 times their covalent radii and 0.7 Å of both atoms' shortest: Sb–Ti 2.6 per nm² at 3.17 Å", "structure": {"cell_A": [[3.785, 0.0, 0.0], [0.0, 10.242, 0.0], [0.0, 0.0, 48.0]], "symbols": "O Ti O O Ti O O Ti O O Ti O O Ti O O Ti O O Ti O O Ti O O Ti O O Ti O O Ti O O Ti O O Ti O O Ti O O Ti O O Ti O O Ti O O Ti O O Ti O O Ti O O Ti O O Ti O O Ti O O Ti O Sb Ni Sb Sb Ni Sb Sb Ni Sb Sb Ni Sb Sb Ni Sb Sb Ni Sb Sb Ni Sb Sb Ni Sb", "substrate_atoms": 72, "positions_from_the_learned_potential_A": [[3.78, 0.95, 7.25], [3.78, 2.56, 8.1], [1.89, 3.06, 7.88], [3.78, 4.52, 8.65], [1.88, 4.89, 8.67], [3.78, 1.63, 9.61], [1.89, 4.5, 10.71], [0.0, 1.14, 11.51], [1.89, 1.54, 11.63], [3.79, 3.02, 12.19], [1.89, 3.39, 12.33], [3.79, 0.11, 13.07], [1.89, 3.05, 14.24], [1.89, 4.9, 14.97], [1.89, 0.14, 15.12], [3.79, 1.62, 15.71], [1.89, 1.99, 15.85], [1.89, 3.83, 16.59], [1.89, 1.65, 17.76], [1.89, 3.5, 18.49], [3.79, 3.86, 18.64], [3.79, 0.22, 19.22], [1.89, 0.59, 19.37], [1.89, 2.43, 20.1], [1.89, 0.25, 21.27], [1.89, 2.1, 22.01], [3.78, 2.45, 22.14], [1.89, 3.94, 22.7], [0.0, 4.34, 22.81], [1.89, 0.98, 23.63], [3.78, 3.86, 24.71], [1.89, 0.58, 25.63], [3.78, 0.96, 25.7], [1.89, 2.43, 26.39], [0.0, 2.92, 26.21], [0.0, 4.52, 27.09], [1.89, 6.07, 7.25], [1.89, 7.68, 8.1], [3.78, 8.18, 7.88], [1.89, 9.64, 8.65], [3.78, 10.01, 8.67], [1.89, 6.75, 9.61], [3.78, 9.62, 10.71], [1.9, 6.26, 11.51], [0.0, 6.66, 11.63], [1.89, 8.14, 12.19], [3.79, 8.51, 12.33], [1.89, 5.23, 13.07], [3.79, 8.17, 14.24], [3.79, 10.02, 14.97], [3.79, 5.26, 15.12], [1.89, 6.74, 15.71], [3.79, 7.11, 15.85], [3.79, 8.95, 16.59], [3.79, 6.77, 17.76], [3.79, 8.62, 18.49], [1.89, 8.99, 18.64], [1.89, 5.34, 19.22], [3.79, 5.71, 19.37], [3.79, 7.55, 20.1], [3.79, 5.38, 21.27], [3.79, 7.22, 22.01], [1.89, 7.57, 22.14], [0.0, 9.05, 22.72], [1.89, 9.45, 22.83], [3.78, 6.1, 23.63], [1.89, 8.97, 24.74], [0.0, 5.72, 25.64], [1.89, 6.08, 25.7], [3.79, 7.55, 26.41], [1.89, 8.04, 26.28], [1.89, 9.68, 27.1], [0.01, 4.33, 40.75], [1.9, 3.14, 39.6], [0.01, 1.56, 39.05], [1.9, 4.3, 37.46], [0.01, 0.61, 36.6], [1.9, 2.05, 35.71], [0.01, 4.61, 34.33], [1.9, 3.18, 33.44], [0.01, 1.75, 32.58], [1.9, 4.15, 30.99], [0.01, 0.55, 30.47], [1.9, 1.74, 29.38], [0.01, 9.45, 40.75], [1.9, 8.26, 39.6], [0.01, 6.68, 39.05], [1.9, 9.42, 37.46], [0.01, 5.73, 36.6], [1.9, 7.17, 35.71], [0.01, 9.73, 34.33], [1.9, 8.28, 33.43], [0.01, 6.85, 32.57], [1.9, 9.22, 30.98], [0.01, 5.7, 30.43], [1.9, 6.9, 29.29]], "relaxed_positions_A": [[3.78, 0.95, 7.25], [3.78, 2.56, 8.1], [1.89, 3.06, 7.88], [3.78, 4.52, 8.65], [1.88, 4.89, 8.67], [3.78, 1.63, 9.61], [1.89, 4.5, 10.71], [0.0, 1.14, 11.51], [1.89, 1.54, 11.63], [3.79, 3.02, 12.19], [1.89, 3.39, 12.33], [3.79, 0.11, 13.07], [1.89, 3.05, 14.24], [1.89, 4.9, 14.97], [1.89, 0.14, 15.12], [3.79, 1.62, 15.71], [1.89, 1.99, 15.85], [1.89, 3.83, 16.59], [1.89, 1.65, 17.76], [1.89, 3.5, 18.49], [3.79, 3.86, 18.64], [3.79, 0.22, 19.22], [1.89, 0.59, 19.37], [1.89, 2.43, 20.1], [1.89, 0.25, 21.27], [1.89, 2.1, 22.01], [3.79, 2.46, 22.13], [1.89, 3.94, 22.71], [0.0, 4.34, 22.83], [1.89, 0.99, 23.63], [3.79, 3.88, 24.72], [1.89, 0.61, 25.63], [3.78, 1.0, 25.7], [1.89, 2.46, 26.4], [-0.0, 2.96, 26.24], [0.0, 4.57, 27.09], [1.89, 6.07, 7.25], [1.89, 7.68, 8.1], [3.78, 8.18, 7.88], [1.89, 9.64, 8.65], [3.78, 10.01, 8.67], [1.89, 6.75, 9.61], [3.78, 9.62, 10.71], [1.9, 6.26, 11.51], [0.0, 6.66, 11.63], [1.89, 8.14, 12.19], [3.79, 8.51, 12.33], [1.89, 5.23, 13.07], [3.79, 8.17, 14.24], [3.79, 10.02, 14.97], [3.79, 5.26, 15.12], [1.89, 6.74, 15.71], [3.79, 7.11, 15.85], [3.79, 8.95, 16.59], [3.79, 6.77, 17.76], [3.79, 8.62, 18.49], [1.89, 8.99, 18.64], [1.89, 5.34, 19.22], [3.79, 5.71, 19.37], [3.79, 7.55, 20.1], [3.79, 5.38, 21.27], [3.79, 7.22, 22.01], [1.89, 7.58, 22.13], [0.0, 9.05, 22.72], [1.89, 9.46, 22.86], [3.79, 6.11, 23.63], [1.89, 9.0, 24.75], [0.0, 5.75, 25.63], [1.89, 6.12, 25.68], [3.79, 7.57, 26.42], [1.89, 8.07, 26.33], [1.89, 9.72, 27.11], [0.01, 4.35, 40.82], [1.9, 3.15, 39.67], [0.01, 1.57, 39.12], [1.9, 4.31, 37.53], [0.01, 0.62, 36.67], [1.9, 2.06, 35.78], [0.01, 4.63, 34.41], [1.9, 3.18, 33.53], [0.01, 1.78, 32.59], [1.9, 4.14, 31.06], [0.01, 0.51, 30.5], [1.91, 1.72, 29.44], [0.01, 9.47, 40.82], [1.9, 8.27, 39.67], [0.01, 6.7, 39.12], [1.9, 9.43, 37.53], [0.01, 5.74, 36.67], [1.9, 7.19, 35.78], [0.01, 9.76, 34.38], [1.9, 8.28, 33.5], [0.01, 6.86, 32.59], [1.91, 9.16, 31.02], [0.01, 5.68, 30.43], [1.9, 6.88, 29.26]], "largest_force_eV_per_A": 0.054}, "notes_on_the_results": {"warnings": ["The Fermi level has reached r²SCAN's own conduction band, whose carriers hold it back, so the barriers are less sure. The edges are read just behind the relaxed atoms."]}, "run_times": ["structure search with the learned potential PET-MAD and D3 (96 atoms): 134 s on 16 vCPUs (Intel Xeon).", "r²SCAN+rVV10 potentials and edges of a bulk crystal in our DFT code (6 atoms): 7 s on 16 vCPUs (Intel Xeon).", "HSE06 band edges of a bulk crystal in our DFT code (6 atoms): 8 s on 16 vCPUs (AMD EPYC).", "r²SCAN+rVV10 relaxation of a slab in our DFT code, 3 runs (24 to 96 atoms): 49 to 211 s each on 16 vCPUs (AMD EPYC, Intel Xeon).", "r²SCAN+rVV10 single point of a slab in our DFT code, 3 runs (24 to 96 atoms): 50 to 126 s each on 16 vCPUs (AMD EPYC, Intel Xeon)."]}